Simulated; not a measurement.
{"formula": "SrTe3O8", "space_group": "C2/c", "property": "effective masses", "method": {"name": "r²SCAN without spin–orbit coupling or phonons, as the bare bands' conductivity masses, averaged over each edge's carriers at 300 K", "program": "The DFT code and BoltzTraP2 26.3.1", "known_error": "In our tests against HSE06 with spin–orbit coupling, r²SCAN's mean masses were 8% off for the electrons of 12 semiconductors and 13% off for the holes of nine, which were mostly too light."}, "notes": ["A carrier's mass is the harmonic mean over directions.", "The distance to the next band is the least at one k-point, among the states within 0.1 eV of the edge.", "Spin–orbit coupling on its heavy atoms can change the masses markedly.", "Coordinates of k are in the reciprocal axes of the conventional cell.", "The remaining notes are on the crystal's structure and ground state.", "The gap in r²SCAN is typically 20 to 30% too narrow, by our tests."], "values": {"electron_mass_mₑ": 0.61, "electron_masses_by_direction_mₑ": {"at 10° from the normal to the bc plane": 0.35, "at 10° from c": 0.88, "along b": 1.1}, "electron_density_of_states_mass_mₑ": 0.68, "effective_density_of_conduction_states_at_300_K_per_cm3": 1.4e+19, "conduction_bottom_at": "zone-boundary point k = (1, 0, 0)", "distance_to_the_next_conduction_band_eV": 0.1, "hole_mass_mₑ": 1.6, "hole_masses_by_direction_mₑ": {"at 10° from a": 0.76, "along b": 3.4, "at 10° from the normal to the ab plane": 3.8}, "hole_density_of_states_mass_mₑ": 4.4, "effective_density_of_valence_states_at_300_K_per_cm3": 2.3e+20, "valence_top_at": "near k = (0.92, 0, −0.25)", "distance_to_the_next_valence_band_eV": 0.0}, "structure": {"cell": {"a": 12.897, "b": 5.966, "c": 10.019, "beta": 115.41}, "sites": [["Sr", "4e", 0, 0.4393, 0.25], ["Te", "4a", 0, 0, 0], ["Te", "8f", 0.2117, 0.0932, 0.857], ["O", "8f", 0.0826, 0.2078, 0.6623], ["O", "8f", 0.0938, 0.2336, 0.1112], ["O", "8f", 0.1043, 0.078, 0.4062], ["O", "8f", 0.1891, 0.3905, 0.9098]], "relaxed_in": "r²SCAN", "starting_structure": "a guess, made by putting other elements into another crystal's structure, and relaxing or resizing it with learned potentials"}, "ground_state": {"method": "r²SCAN", "program": "dft", "energy_above_hull_meV_per_atom": 0, "magnetic_order": "none"}, "run_times": {"this_property": ["r²SCAN single point with band energies, 6 runs (24 atoms, 30 k-points): from 20 s (bands at 57 k-points) to 48 s (bands at 320 k-points) on 16 vCPUs, summing to 3.5 min.", "r²SCAN single point with band energies (24 atoms, 30 k-points, bands at 1 k-point): 14 s on 4 vCPUs (AMD EPYC).", "BoltzTraP2, band interpolation and Boltzmann transport (24 atoms, 6 bands, 714 irreducible k-points): 51 s on 4 vCPUs (AMD EPYC).", "Together these used 60 vCPU-minutes."]}}